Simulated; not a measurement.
{"series": "Thermal ALD on C49-TiSi₂(021) with Si2H6", "what_changes": "the metal's precursor", "about": "These values are gathered from the members' own records, and the series may have further members that aren't given here. A pair of members is compared in the methods that have both. The methods disagree on it if two put it in opposite orders, each by more than any stated margin, and it's otherwise too close to tell if one is within that margin. Signs are counted likewise. A percentage is null where the mean size is within the margin. Agreement between methods doesn't show that they're right.", "quantities": [{"quantity": "the lowest temperature at which the film grows, limited or not, in K", "methods_and_checks": ["Our own mean-field simulations of thermal ALD on one face of the film, every 25 °C from 50 to 650 °C, with rate constants from plane-wave DFT: rev-vdW-DF2's structures and vibrations, and each functional's single points. The model has only the film's own surface and buries free carbon only where a quantity says so, so it can miss the decomposition that ends a real window. It assumes that by-products never return, so that an uphill cycle can run, that a dose of Si or B limits itself, and that just one layer of a compound film can react in a cycle, and mixes freely. It also assumes that H and a co-reactant's own species don't crowd the precursor's, though in DFT's layers they do. Many windows rest on that, so a note gives rev-vdW-DF2's value with shared crowding where it differs. Each cycle has its own list of steps, whose choice can change a carbon-bearing precursor's growth hundreds of times, and decide whether there is any. A full layer can jam, since a step's products need their whole size in it, which can give a false lack of growth. Growth counts as the film's where it's near its composition, the precursor doesn't go on depositing with its residues, and no one foreign solid stays favoured, with over one atom a nm² of its foreign elements on the face, through all the doses (in unlimited growth, the precursor's) of the last cycle, or of most of the last ones where they swing. One usually is after some dose, so a real film may be impure. Growth doesn't count as self-limited where a longer dose of the precursor, or of a co-reactant with Al or Zn, was found to raise the deposit steeply, to several layers. All four functionals put every checked deposition from a halide, a carbonyl or RuO4 too far uphill, by about half of its enthalpy's mean size, so a lack of growth, or etching, may be false even where they agree. This model missed our pass mark against published processes (70% of each outcome right, and temperatures within 50 K, better than guessing their median and 75% in order). So did an earlier version, whose cases guided its changes. It ran at its own doses, on flat faces, and is fitted to no case, but wasn't built blind to any. Growth counted, self-limited or not, at any temperature that the paper tried, unless one foreign solid stayed favoured. The figures are rev-vdW-DF2's. Its new cases are too few for a pass. Of 6 processes that grew the metal, it grew it in 3, but all of those are just old cases with one more dose. In 6 that grew an oxide or a nitride, it grew no metal, but nothing else either. For 7 precursors, its temperatures of decomposition were a mean 219 K from the published ones (42% of the absolute temperature; +162 K with its sign), or 120 K (23%; +40 K) if their carbon can become graphite, against 85 K for guessing their median. Many of the published ones are only upper bounds, and one is disputed. On the old cases, which are no test of the changes, it grew the metal in 19 of the 24 that did (RPBE in 4, and rev-vdW-DF2 in 2 if every adsorbate crowds every other), and wrongly in 3 of the 11 that didn't. It was off by 78 K (16%; +58 K) in 18 lowest reported temperatures of growth, against 47 K for guessing, and by 267 K (50%; +255 K) in 8 of decomposition, or 126 K (24%; +37 K) with graphite, against 86 K. Temperatures outside 50 to 650 °C count as those ends, and without graphite 9 of the 15 precursors didn't decompose below 650 °C. Most of the processes that grew the metal burn the ligands of Ru, Rh or Ir, and none confirms the model's growth from a chloride, or of a silicide or an aluminide. The model also missed our pass mark on published processes for Co, Cu, Ni, Pt, W and four nitrides, with no silicide or aluminide among them. They were listed beforehand, but the model was then changed after runs on closely related cycles, and a few weren't calculated. In rev-vdW-DF2 it grew the metal in 13 of 15 that did (7 if every adsorbate crowds every other, and 4 in RPBE), though two of those were only a Cu precursor's own decomposition. The count stayed at 13 until more of nitrogen's steps were added, which made it 14, but that came after these results had been seen, so the gain is no test. It grew the metal in just 2 of 12 more that had been set aside as poorer tests. It grew a conducting nitride in 2 of 10 that did, and only from 450 °C. Of 28 that gave an oxide, another nitride or nothing, it wrongly grew the conductor in 11 (4 with that crowding), and nothing in 14. With O₂ or O₃ as the only co-reactant, all 12 processes of Co, Cu, Ni and W really gave oxides, but it gave the metal in 7. It was off by a mean 122 K (23% of the absolute temperature; +89 K with its sign) in 11 lowest reported temperatures of growth, most of all on the nitrides, against 79 K for guessing their median. In 11 temperatures of decomposition, many only bounds and none on Cu or Ni, it was off by 264 K (51%; +264 K), or 135 K (26%; +84 K) with graphite, against 66 K. Those figures count as 650 °C the 2 that didn't grow below that, and the 7 that didn't decompose (1 with graphite)."], "members": [{"member": "Ti(C6H6)2", "note": "None up to 923 K in rev-vdW-DF2, r²SCAN+rVV10, optB88-vdW and RPBE. The cycles already deposit from 848 K in rev-vdW-DF2 (solid C) and 873 K in r²SCAN+rVV10 (solid C), and only the favouring of that solid keeps this from counting. How much of it would form wasn't calculated. Any metal from the precursor by itself grows at this compound face's rates, though it would soon cover the face, so such growth may be false. The precursor's carbon has no sink in the model's main runs, so any that stays shuts the face, and limits the growth by assumption. A lack of deposition by the precursor alone, or a window's upper end, is therefore no sign that it's stable. In the other limit, if its carbon can also become graphite with no barrier, which may be too easy, the precursor alone first goes on depositing at 400 °C in rev-vdW-DF2."}, {"member": "Ti(CH3)2Cp2", "note": "None up to 923 K in rev-vdW-DF2, r²SCAN+rVV10, optB88-vdW and RPBE. The precursor's carbon has no sink in the model's main runs, so any that stays shuts the face, and limits the growth by assumption. A lack of deposition by the precursor alone, or a window's upper end, is therefore no sign that it's stable. In the other limit, if its carbon can also become graphite with no barrier, which may be too easy, the precursor alone first goes on depositing at 500 °C in rev-vdW-DF2."}, {"member": "Ti(CH3)Cl3", "note": "None up to 923 K in rev-vdW-DF2, r²SCAN+rVV10, optB88-vdW and RPBE. The cycles already deposit from 748 K in rev-vdW-DF2 (solid C), 873 K in r²SCAN+rVV10 (solid C) and 798 K in optB88-vdW (solid C), and only the favouring of that solid keeps this from counting. How much of it would form wasn't calculated. The precursor's carbon has no sink in the model's main runs, so any that stays shuts the face, and limits the growth by assumption. A lack of deposition by the precursor alone, or a window's upper end, is therefore no sign that it's stable. In optB88-vdW the equations couldn't be integrated at some temperatures up to 400 °C, which count as giving no growth. Near or below the simulated amounts of CHC*, DFT's layers rebuild the face or react, so their saturation is unsure, and a real face may go on reacting."}, {"member": "Ti(CH3CH(CH3)O)4", "note": "None up to 923 K in rev-vdW-DF2, r²SCAN+rVV10, optB88-vdW and RPBE. Any metal from the precursor by itself grows at this compound face's rates, though it would soon cover the face, so such growth may be false. The precursor's carbon has no sink in the model's main runs, so any that stays shuts the face, and limits the growth by assumption. A lack of deposition by the precursor alone, or a window's upper end, is therefore no sign that it's stable."}, {"member": "Ti(N(CH3)2)2Cl2", "note": "None up to 923 K in rev-vdW-DF2, r²SCAN+rVV10, optB88-vdW and RPBE. Any metal from the precursor by itself grows at this compound face's rates, though it would soon cover the face, so such growth may be false. The precursor's carbon has no sink in the model's main runs, so any that stays shuts the face, and limits the growth by assumption. A lack of deposition by the precursor alone, or a window's upper end, is therefore no sign that it's stable."}, {"member": "Ti(N(CH3)2)3Cp", "note": "None up to 923 K in rev-vdW-DF2, r²SCAN+rVV10, optB88-vdW and RPBE. The precursor's carbon has no sink in the model's main runs, so any that stays shuts the face, and limits the growth by assumption. A lack of deposition by the precursor alone, or a window's upper end, is therefore no sign that it's stable. In the other limit, if its carbon can also become graphite with no barrier, which may be too easy, the precursor alone first goes on depositing at 575 °C in rev-vdW-DF2."}, {"member": "Ti(N(CH3)2)4", "note": "None up to 923 K in rev-vdW-DF2, r²SCAN+rVV10, optB88-vdW and RPBE. The precursor's carbon has no sink in the model's main runs, so any that stays shuts the face, and limits the growth by assumption. A lack of deposition by the precursor alone, or a window's upper end, is therefore no sign that it's stable. In the other limit, if its carbon can also become graphite with no barrier, which may be too easy, the precursor alone first goes on depositing at 600 °C in rev-vdW-DF2."}, {"member": "TiBr4", "note": "None up to 923 K in RPBE. With shared crowding, 623 K. ", "rev-vdW-DF2": 523.0, "r²SCAN+rVV10": 598.0, "optB88-vdW": 523.0}, {"member": "TiCl4", "note": "None up to 923 K in RPBE. With shared crowding, 648 K. ", "rev-vdW-DF2": 548.0, "r²SCAN+rVV10": 623.0, "optB88-vdW": 523.0}, {"member": "TiCpCl3", "note": "None up to 923 K in rev-vdW-DF2, r²SCAN+rVV10, optB88-vdW and RPBE. The precursor's carbon has no sink in the model's main runs, so any that stays shuts the face, and limits the growth by assumption. A lack of deposition by the precursor alone, or a window's upper end, is therefore no sign that it's stable. In the other limit, if its carbon can also become graphite with no barrier, which may be too easy, the precursor alone first goes on depositing at 475 °C in rev-vdW-DF2."}, {"member": "TiF4", "note": "None up to 923 K in RPBE. With shared crowding, 573 K. TiF3 leaves as fast as its vapour pressure in the model allows at 375 to 450 °C in r²SCAN+rVV10; 325 to 350 °C in optB88-vdW. That rate is an upper bound, and the pressure can be several powers of ten off, so any etching, onset or end of growth there is unsure. In rev-vdW-DF2 at 350 to 400 °C a dose converts or removes nearly all of the main solid in the one layer within reach, so with a deeper reach it might go on.", "rev-vdW-DF2": 473.0, "r²SCAN+rVV10": 498.0, "optB88-vdW": 423.0}, {"member": "TiI4", "note": "None up to 923 K in RPBE. With shared crowding, 573 K. ", "rev-vdW-DF2": 523.0, "r²SCAN+rVV10": 573.0, "optB88-vdW": 498.0}], "agreement": {"all methods": {"on_each_member's_sign": {"agree": 4, "disagree": 0}, "on_each_pair's_order": {"agree": 3, "disagree": 0, "too_close_to_tell": 3}}, "r²SCAN+rVV10 against rev-vdW-DF2": {"on_each_member's_sign": {"agree": 4, "disagree": 0}, "on_each_pair's_order": {"agree": 3, "disagree": 0, "too_close_to_tell": 3}, "mean_difference": 56.2, "mean_absolute_difference_as_percent_of_the_mean_size": 10.9, "mean_absolute_difference_in_changes_between_members_as_percent_of_their_mean_size": 77.8}, "optB88-vdW against rev-vdW-DF2": {"on_each_member's_sign": {"agree": 4, "disagree": 0}, "on_each_pair's_order": {"agree": 3, "disagree": 0, "too_close_to_tell": 3}, "mean_absolute_difference_as_percent_of_the_mean_size": 4.8, "mean_absolute_difference_in_changes_between_members_as_percent_of_their_mean_size": 66.7}}}, {"quantity": "the lowest temperature at which the precursor by itself goes on depositing its metal, or a carbide, nitride, oxide or phosphide of it, in K", "methods_and_checks": ["Our own mean-field simulations of thermal ALD on one face of the film, every 25 °C from 50 to 650 °C, with rate constants from plane-wave DFT: rev-vdW-DF2's structures and vibrations, and each functional's single points. The model has only the film's own surface and buries free carbon only where a quantity says so, so it can miss the decomposition that ends a real window. It assumes that by-products never return, so that an uphill cycle can run, that a dose of Si or B limits itself, and that just one layer of a compound film can react in a cycle, and mixes freely. It also assumes that H and a co-reactant's own species don't crowd the precursor's, though in DFT's layers they do. Many windows rest on that, so a note gives rev-vdW-DF2's value with shared crowding where it differs. Each cycle has its own list of steps, whose choice can change a carbon-bearing precursor's growth hundreds of times, and decide whether there is any. A full layer can jam, since a step's products need their whole size in it, which can give a false lack of growth. Growth counts as the film's where it's near its composition, the precursor doesn't go on depositing with its residues, and no one foreign solid stays favoured, with over one atom a nm² of its foreign elements on the face, through all the doses (in unlimited growth, the precursor's) of the last cycle, or of most of the last ones where they swing. One usually is after some dose, so a real film may be impure. Growth doesn't count as self-limited where a longer dose of the precursor, or of a co-reactant with Al or Zn, was found to raise the deposit steeply, to several layers. All four functionals put every checked deposition from a halide, a carbonyl or RuO4 too far uphill, by about half of its enthalpy's mean size, so a lack of growth, or etching, may be false even where they agree. This model missed our pass mark against published processes (70% of each outcome right, and temperatures within 50 K, better than guessing their median and 75% in order). So did an earlier version, whose cases guided its changes. It ran at its own doses, on flat faces, and is fitted to no case, but wasn't built blind to any. Growth counted, self-limited or not, at any temperature that the paper tried, unless one foreign solid stayed favoured. The figures are rev-vdW-DF2's. Its new cases are too few for a pass. Of 6 processes that grew the metal, it grew it in 3, but all of those are just old cases with one more dose. In 6 that grew an oxide or a nitride, it grew no metal, but nothing else either. For 7 precursors, its temperatures of decomposition were a mean 219 K from the published ones (42% of the absolute temperature; +162 K with its sign), or 120 K (23%; +40 K) if their carbon can become graphite, against 85 K for guessing their median. Many of the published ones are only upper bounds, and one is disputed. On the old cases, which are no test of the changes, it grew the metal in 19 of the 24 that did (RPBE in 4, and rev-vdW-DF2 in 2 if every adsorbate crowds every other), and wrongly in 3 of the 11 that didn't. It was off by 78 K (16%; +58 K) in 18 lowest reported temperatures of growth, against 47 K for guessing, and by 267 K (50%; +255 K) in 8 of decomposition, or 126 K (24%; +37 K) with graphite, against 86 K. Temperatures outside 50 to 650 °C count as those ends, and without graphite 9 of the 15 precursors didn't decompose below 650 °C. Most of the processes that grew the metal burn the ligands of Ru, Rh or Ir, and none confirms the model's growth from a chloride, or of a silicide or an aluminide. The model also missed our pass mark on published processes for Co, Cu, Ni, Pt, W and four nitrides, with no silicide or aluminide among them. They were listed beforehand, but the model was then changed after runs on closely related cycles, and a few weren't calculated. In rev-vdW-DF2 it grew the metal in 13 of 15 that did (7 if every adsorbate crowds every other, and 4 in RPBE), though two of those were only a Cu precursor's own decomposition. The count stayed at 13 until more of nitrogen's steps were added, which made it 14, but that came after these results had been seen, so the gain is no test. It grew the metal in just 2 of 12 more that had been set aside as poorer tests. It grew a conducting nitride in 2 of 10 that did, and only from 450 °C. Of 28 that gave an oxide, another nitride or nothing, it wrongly grew the conductor in 11 (4 with that crowding), and nothing in 14. With O₂ or O₃ as the only co-reactant, all 12 processes of Co, Cu, Ni and W really gave oxides, but it gave the metal in 7. It was off by a mean 122 K (23% of the absolute temperature; +89 K with its sign) in 11 lowest reported temperatures of growth, most of all on the nitrides, against 79 K for guessing their median. In 11 temperatures of decomposition, many only bounds and none on Cu or Ni, it was off by 264 K (51%; +264 K), or 135 K (26%; +84 K) with graphite, against 66 K. Those figures count as 650 °C the 2 that didn't grow below that, and the 7 that didn't decompose (1 with graphite)."], "members": [{"member": "Ti(C6H6)2", "note": "No temperature can be given in r²SCAN+rVV10 and RPBE. With shared crowding, 823 K. Any metal from the precursor by itself grows at this compound face's rates, though it would soon cover the face, so such growth may be false. The precursor's carbon has no sink in the model's main runs, so any that stays shuts the face, and limits the growth by assumption. A lack of deposition by the precursor alone, or a window's upper end, is therefore no sign that it's stable. In the other limit, if its carbon can also become graphite with no barrier, which may be too easy, the precursor alone first goes on depositing at 400 °C in rev-vdW-DF2.", "rev-vdW-DF2": 898.0, "optB88-vdW": 798.0}, {"member": "Ti(CH3)2Cp2", "note": "No temperature can be given in rev-vdW-DF2, r²SCAN+rVV10, optB88-vdW and RPBE. The precursor's carbon has no sink in the model's main runs, so any that stays shuts the face, and limits the growth by assumption. A lack of deposition by the precursor alone, or a window's upper end, is therefore no sign that it's stable. In the other limit, if its carbon can also become graphite with no barrier, which may be too easy, the precursor alone first goes on depositing at 500 °C in rev-vdW-DF2."}, {"member": "Ti(CH3)Cl3", "note": "No temperature can be given in rev-vdW-DF2, r²SCAN+rVV10, optB88-vdW and RPBE. With shared crowding, 598 K. The precursor's carbon has no sink in the model's main runs, so any that stays shuts the face, and limits the growth by assumption. A lack of deposition by the precursor alone, or a window's upper end, is therefore no sign that it's stable. In optB88-vdW the equations couldn't be integrated at some temperatures up to 400 °C, which count as giving no growth. Near or below the simulated amounts of CHC*, DFT's layers rebuild the face or react, so their saturation is unsure, and a real face may go on reacting."}, {"member": "Ti(CH3CH(CH3)O)4", "note": "No temperature can be given in RPBE. With shared crowding, 648 K. Any metal from the precursor by itself grows at this compound face's rates, though it would soon cover the face, so such growth may be false. The precursor's carbon has no sink in the model's main runs, so any that stays shuts the face, and limits the growth by assumption. A lack of deposition by the precursor alone, or a window's upper end, is therefore no sign that it's stable.", "rev-vdW-DF2": 598.0, "r²SCAN+rVV10": 648.0, "optB88-vdW": 698.0}, {"member": "Ti(N(CH3)2)2Cl2", "note": "No temperature can be given in RPBE. With shared crowding, 798 K. Any metal from the precursor by itself grows at this compound face's rates, though it would soon cover the face, so such growth may be false. The precursor's carbon has no sink in the model's main runs, so any that stays shuts the face, and limits the growth by assumption. A lack of deposition by the precursor alone, or a window's upper end, is therefore no sign that it's stable.", "rev-vdW-DF2": 548.0, "r²SCAN+rVV10": 598.0, "optB88-vdW": 548.0}, {"member": "Ti(N(CH3)2)3Cp", "note": "No temperature can be given in rev-vdW-DF2, r²SCAN+rVV10, optB88-vdW and RPBE. The precursor's carbon has no sink in the model's main runs, so any that stays shuts the face, and limits the growth by assumption. A lack of deposition by the precursor alone, or a window's upper end, is therefore no sign that it's stable. In the other limit, if its carbon can also become graphite with no barrier, which may be too easy, the precursor alone first goes on depositing at 575 °C in rev-vdW-DF2."}, {"member": "Ti(N(CH3)2)4", "note": "No temperature can be given in rev-vdW-DF2, r²SCAN+rVV10, optB88-vdW and RPBE. The precursor's carbon has no sink in the model's main runs, so any that stays shuts the face, and limits the growth by assumption. A lack of deposition by the precursor alone, or a window's upper end, is therefore no sign that it's stable. In the other limit, if its carbon can also become graphite with no barrier, which may be too easy, the precursor alone first goes on depositing at 600 °C in rev-vdW-DF2."}, {"member": "TiBr4", "note": "None up to 923 K in rev-vdW-DF2, r²SCAN+rVV10, optB88-vdW and RPBE."}, {"member": "TiCl4", "note": "None up to 923 K in rev-vdW-DF2, r²SCAN+rVV10, optB88-vdW and RPBE."}, {"member": "TiCpCl3", "note": "No temperature can be given in rev-vdW-DF2, r²SCAN+rVV10, optB88-vdW and RPBE. The precursor's carbon has no sink in the model's main runs, so any that stays shuts the face, and limits the growth by assumption. A lack of deposition by the precursor alone, or a window's upper end, is therefore no sign that it's stable. In the other limit, if its carbon can also become graphite with no barrier, which may be too easy, the precursor alone first goes on depositing at 475 °C in rev-vdW-DF2."}, {"member": "TiF4", "note": "None up to 923 K in rev-vdW-DF2, r²SCAN+rVV10, optB88-vdW and RPBE. TiF3 leaves as fast as its vapour pressure in the model allows at 375 to 400 °C in r²SCAN+rVV10; 325 to 350 °C in optB88-vdW. That rate is an upper bound, and the pressure can be several powers of ten off, so any etching, onset or end of growth there is unsure."}, {"member": "TiI4", "note": "None up to 923 K in rev-vdW-DF2, r²SCAN+rVV10, optB88-vdW and RPBE."}], "agreement": {"all methods": {"on_each_member's_sign": {"agree": 3, "disagree": 0}, "on_each_pair's_order": {"agree": 3, "disagree": 0}}, "optB88-vdW against rev-vdW-DF2": {"on_each_member's_sign": {"agree": 3, "disagree": 0}, "on_each_pair's_order": {"agree": 3, "disagree": 0}, "mean_difference": 0.0, "mean_absolute_difference_as_percent_of_the_mean_size": 9.8, "mean_absolute_difference_in_changes_between_members_as_percent_of_their_mean_size": 57.1}, "r²SCAN+rVV10 against rev-vdW-DF2": {"on_each_member's_sign": {"agree": 2, "disagree": 0}, "on_each_pair's_order": {"agree": 1, "disagree": 0}, "mean_difference": 50.0, "mean_absolute_difference_as_percent_of_the_mean_size": 8.7, "mean_absolute_difference_in_changes_between_members_as_percent_of_their_mean_size": 0.0}}}, {"quantity": "the lowest temperature at which one dose of the precursor by itself leaves a C atom a nm² in broken ligands, in K", "methods_and_checks": ["Our own mean-field simulations of thermal ALD on one face of the film, every 25 °C from 50 to 650 °C, with rate constants from plane-wave DFT: rev-vdW-DF2's structures and vibrations, and each functional's single points. The model has only the film's own surface and buries free carbon only where a quantity says so, so it can miss the decomposition that ends a real window. It assumes that by-products never return, so that an uphill cycle can run, that a dose of Si or B limits itself, and that just one layer of a compound film can react in a cycle, and mixes freely. It also assumes that H and a co-reactant's own species don't crowd the precursor's, though in DFT's layers they do. Many windows rest on that, so a note gives rev-vdW-DF2's value with shared crowding where it differs. Each cycle has its own list of steps, whose choice can change a carbon-bearing precursor's growth hundreds of times, and decide whether there is any. A full layer can jam, since a step's products need their whole size in it, which can give a false lack of growth. Growth counts as the film's where it's near its composition, the precursor doesn't go on depositing with its residues, and no one foreign solid stays favoured, with over one atom a nm² of its foreign elements on the face, through all the doses (in unlimited growth, the precursor's) of the last cycle, or of most of the last ones where they swing. One usually is after some dose, so a real film may be impure. Growth doesn't count as self-limited where a longer dose of the precursor, or of a co-reactant with Al or Zn, was found to raise the deposit steeply, to several layers. All four functionals put every checked deposition from a halide, a carbonyl or RuO4 too far uphill, by about half of its enthalpy's mean size, so a lack of growth, or etching, may be false even where they agree. This model missed our pass mark against published processes (70% of each outcome right, and temperatures within 50 K, better than guessing their median and 75% in order). So did an earlier version, whose cases guided its changes. It ran at its own doses, on flat faces, and is fitted to no case, but wasn't built blind to any. Growth counted, self-limited or not, at any temperature that the paper tried, unless one foreign solid stayed favoured. The figures are rev-vdW-DF2's. Its new cases are too few for a pass. Of 6 processes that grew the metal, it grew it in 3, but all of those are just old cases with one more dose. In 6 that grew an oxide or a nitride, it grew no metal, but nothing else either. For 7 precursors, its temperatures of decomposition were a mean 219 K from the published ones (42% of the absolute temperature; +162 K with its sign), or 120 K (23%; +40 K) if their carbon can become graphite, against 85 K for guessing their median. Many of the published ones are only upper bounds, and one is disputed. On the old cases, which are no test of the changes, it grew the metal in 19 of the 24 that did (RPBE in 4, and rev-vdW-DF2 in 2 if every adsorbate crowds every other), and wrongly in 3 of the 11 that didn't. It was off by 78 K (16%; +58 K) in 18 lowest reported temperatures of growth, against 47 K for guessing, and by 267 K (50%; +255 K) in 8 of decomposition, or 126 K (24%; +37 K) with graphite, against 86 K. Temperatures outside 50 to 650 °C count as those ends, and without graphite 9 of the 15 precursors didn't decompose below 650 °C. Most of the processes that grew the metal burn the ligands of Ru, Rh or Ir, and none confirms the model's growth from a chloride, or of a silicide or an aluminide. The model also missed our pass mark on published processes for Co, Cu, Ni, Pt, W and four nitrides, with no silicide or aluminide among them. They were listed beforehand, but the model was then changed after runs on closely related cycles, and a few weren't calculated. In rev-vdW-DF2 it grew the metal in 13 of 15 that did (7 if every adsorbate crowds every other, and 4 in RPBE), though two of those were only a Cu precursor's own decomposition. The count stayed at 13 until more of nitrogen's steps were added, which made it 14, but that came after these results had been seen, so the gain is no test. It grew the metal in just 2 of 12 more that had been set aside as poorer tests. It grew a conducting nitride in 2 of 10 that did, and only from 450 °C. Of 28 that gave an oxide, another nitride or nothing, it wrongly grew the conductor in 11 (4 with that crowding), and nothing in 14. With O₂ or O₃ as the only co-reactant, all 12 processes of Co, Cu, Ni and W really gave oxides, but it gave the metal in 7. It was off by a mean 122 K (23% of the absolute temperature; +89 K with its sign) in 11 lowest reported temperatures of growth, most of all on the nitrides, against 79 K for guessing their median. In 11 temperatures of decomposition, many only bounds and none on Cu or Ni, it was off by 264 K (51%; +264 K), or 135 K (26%; +84 K) with graphite, against 66 K. Those figures count as 650 °C the 2 that didn't grow below that, and the 7 that didn't decompose (1 with graphite)."], "members": [{"member": "Ti(C6H6)2", "note": "None up to 923 K in RPBE. With shared crowding, 648 K. Any metal from the precursor by itself grows at this compound face's rates, though it would soon cover the face, so such growth may be false. The precursor's carbon has no sink in the model's main runs, so any that stays shuts the face, and limits the growth by assumption. A lack of deposition by the precursor alone, or a window's upper end, is therefore no sign that it's stable. In the other limit, if its carbon can also become graphite with no barrier, which may be too easy, the precursor alone first goes on depositing at 400 °C in rev-vdW-DF2.", "rev-vdW-DF2": 623.0, "r²SCAN+rVV10": 673.0, "optB88-vdW": 673.0}, {"member": "Ti(CH3)2Cp2", "note": "None up to 923 K in RPBE. Perhaps lower in rev-vdW-DF2, r²SCAN+rVV10 and optB88-vdW. The precursor's carbon has no sink in the model's main runs, so any that stays shuts the face, and limits the growth by assumption. A lack of deposition by the precursor alone, or a window's upper end, is therefore no sign that it's stable. In the other limit, if its carbon can also become graphite with no barrier, which may be too easy, the precursor alone first goes on depositing at 500 °C in rev-vdW-DF2.", "rev-vdW-DF2": 323.0, "r²SCAN+rVV10": 323.0, "optB88-vdW": 323.0}, {"member": "Ti(CH3)Cl3", "note": "None up to 923 K in RPBE. Perhaps lower in rev-vdW-DF2, r²SCAN+rVV10 and optB88-vdW. With shared crowding, 473 K. The precursor's carbon has no sink in the model's main runs, so any that stays shuts the face, and limits the growth by assumption. A lack of deposition by the precursor alone, or a window's upper end, is therefore no sign that it's stable. In optB88-vdW the equations couldn't be integrated at some temperatures up to 400 °C, which count as giving no growth. Near or below the simulated amounts of CHC*, DFT's layers rebuild the face or react, so their saturation is unsure, and a real face may go on reacting.", "rev-vdW-DF2": 323.0, "r²SCAN+rVV10": 323.0, "optB88-vdW": 323.0}, {"member": "Ti(CH3CH(CH3)O)4", "note": "None up to 923 K in RPBE. Any metal from the precursor by itself grows at this compound face's rates, though it would soon cover the face, so such growth may be false. The precursor's carbon has no sink in the model's main runs, so any that stays shuts the face, and limits the growth by assumption. A lack of deposition by the precursor alone, or a window's upper end, is therefore no sign that it's stable.", "rev-vdW-DF2": 398.0, "r²SCAN+rVV10": 448.0, "optB88-vdW": 448.0}, {"member": "Ti(N(CH3)2)2Cl2", "note": "None up to 923 K in RPBE. Perhaps lower in rev-vdW-DF2, r²SCAN+rVV10 and optB88-vdW. Any metal from the precursor by itself grows at this compound face's rates, though it would soon cover the face, so such growth may be false. The precursor's carbon has no sink in the model's main runs, so any that stays shuts the face, and limits the growth by assumption. A lack of deposition by the precursor alone, or a window's upper end, is therefore no sign that it's stable.", "rev-vdW-DF2": 323.0, "r²SCAN+rVV10": 323.0, "optB88-vdW": 323.0}, {"member": "Ti(N(CH3)2)3Cp", "note": "None up to 923 K in RPBE. Perhaps lower in rev-vdW-DF2, r²SCAN+rVV10 and optB88-vdW. With shared crowding, none. The precursor's carbon has no sink in the model's main runs, so any that stays shuts the face, and limits the growth by assumption. A lack of deposition by the precursor alone, or a window's upper end, is therefore no sign that it's stable. In the other limit, if its carbon can also become graphite with no barrier, which may be too easy, the precursor alone first goes on depositing at 575 °C in rev-vdW-DF2.", "rev-vdW-DF2": 323.0, "r²SCAN+rVV10": 323.0, "optB88-vdW": 323.0}, {"member": "Ti(N(CH3)2)4", "note": "None up to 923 K in RPBE. Perhaps lower in rev-vdW-DF2, r²SCAN+rVV10 and optB88-vdW. The precursor's carbon has no sink in the model's main runs, so any that stays shuts the face, and limits the growth by assumption. A lack of deposition by the precursor alone, or a window's upper end, is therefore no sign that it's stable. In the other limit, if its carbon can also become graphite with no barrier, which may be too easy, the precursor alone first goes on depositing at 600 °C in rev-vdW-DF2.", "rev-vdW-DF2": 323.0, "r²SCAN+rVV10": 323.0, "optB88-vdW": 323.0}, {"member": "TiCpCl3", "note": "None up to 923 K in RPBE. With shared crowding, 798 K. The precursor's carbon has no sink in the model's main runs, so any that stays shuts the face, and limits the growth by assumption. A lack of deposition by the precursor alone, or a window's upper end, is therefore no sign that it's stable. In the other limit, if its carbon can also become graphite with no barrier, which may be too easy, the precursor alone first goes on depositing at 475 °C in rev-vdW-DF2.", "rev-vdW-DF2": 598.0, "r²SCAN+rVV10": 598.0, "optB88-vdW": 573.0}], "agreement": {"all methods": {"on_each_member's_sign": {"agree": 8, "disagree": 0}, "on_each_pair's_order": {"agree": 17, "disagree": 0, "too_close_to_tell": 11}}, "r²SCAN+rVV10 against rev-vdW-DF2": {"on_each_member's_sign": {"agree": 8, "disagree": 0}, "on_each_pair's_order": {"agree": 17, "disagree": 0, "too_close_to_tell": 11}, "mean_difference": 12.5, "mean_absolute_difference_as_percent_of_the_mean_size": 3.1, "mean_absolute_difference_in_changes_between_members_as_percent_of_their_mean_size": 16.2}, "optB88-vdW against rev-vdW-DF2": {"on_each_member's_sign": {"agree": 8, "disagree": 0}, "on_each_pair's_order": {"agree": 17, "disagree": 0, "too_close_to_tell": 11}, "mean_difference": 9.38, "mean_absolute_difference_as_percent_of_the_mean_size": 3.9, "mean_absolute_difference_in_changes_between_members_as_percent_of_their_mean_size": 20.9}}}, {"quantity": "the lowest temperature at which the precursor by itself goes on depositing if its carbon can also become graphite with no barrier, in K", "methods_and_checks": ["Our own mean-field simulations of thermal ALD on one face of the film, every 25 °C from 50 to 650 °C, with rate constants from plane-wave DFT: rev-vdW-DF2's structures and vibrations, and each functional's single points. The model has only the film's own surface and buries free carbon only where a quantity says so, so it can miss the decomposition that ends a real window. It assumes that by-products never return, so that an uphill cycle can run, that a dose of Si or B limits itself, and that just one layer of a compound film can react in a cycle, and mixes freely. It also assumes that H and a co-reactant's own species don't crowd the precursor's, though in DFT's layers they do. Many windows rest on that, so a note gives rev-vdW-DF2's value with shared crowding where it differs. Each cycle has its own list of steps, whose choice can change a carbon-bearing precursor's growth hundreds of times, and decide whether there is any. A full layer can jam, since a step's products need their whole size in it, which can give a false lack of growth. Growth counts as the film's where it's near its composition, the precursor doesn't go on depositing with its residues, and no one foreign solid stays favoured, with over one atom a nm² of its foreign elements on the face, through all the doses (in unlimited growth, the precursor's) of the last cycle, or of most of the last ones where they swing. One usually is after some dose, so a real film may be impure. Growth doesn't count as self-limited where a longer dose of the precursor, or of a co-reactant with Al or Zn, was found to raise the deposit steeply, to several layers. All four functionals put every checked deposition from a halide, a carbonyl or RuO4 too far uphill, by about half of its enthalpy's mean size, so a lack of growth, or etching, may be false even where they agree. This model missed our pass mark against published processes (70% of each outcome right, and temperatures within 50 K, better than guessing their median and 75% in order). So did an earlier version, whose cases guided its changes. It ran at its own doses, on flat faces, and is fitted to no case, but wasn't built blind to any. Growth counted, self-limited or not, at any temperature that the paper tried, unless one foreign solid stayed favoured. The figures are rev-vdW-DF2's. Its new cases are too few for a pass. Of 6 processes that grew the metal, it grew it in 3, but all of those are just old cases with one more dose. In 6 that grew an oxide or a nitride, it grew no metal, but nothing else either. For 7 precursors, its temperatures of decomposition were a mean 219 K from the published ones (42% of the absolute temperature; +162 K with its sign), or 120 K (23%; +40 K) if their carbon can become graphite, against 85 K for guessing their median. Many of the published ones are only upper bounds, and one is disputed. On the old cases, which are no test of the changes, it grew the metal in 19 of the 24 that did (RPBE in 4, and rev-vdW-DF2 in 2 if every adsorbate crowds every other), and wrongly in 3 of the 11 that didn't. It was off by 78 K (16%; +58 K) in 18 lowest reported temperatures of growth, against 47 K for guessing, and by 267 K (50%; +255 K) in 8 of decomposition, or 126 K (24%; +37 K) with graphite, against 86 K. Temperatures outside 50 to 650 °C count as those ends, and without graphite 9 of the 15 precursors didn't decompose below 650 °C. Most of the processes that grew the metal burn the ligands of Ru, Rh or Ir, and none confirms the model's growth from a chloride, or of a silicide or an aluminide. The model also missed our pass mark on published processes for Co, Cu, Ni, Pt, W and four nitrides, with no silicide or aluminide among them. They were listed beforehand, but the model was then changed after runs on closely related cycles, and a few weren't calculated. In rev-vdW-DF2 it grew the metal in 13 of 15 that did (7 if every adsorbate crowds every other, and 4 in RPBE), though two of those were only a Cu precursor's own decomposition. The count stayed at 13 until more of nitrogen's steps were added, which made it 14, but that came after these results had been seen, so the gain is no test. It grew the metal in just 2 of 12 more that had been set aside as poorer tests. It grew a conducting nitride in 2 of 10 that did, and only from 450 °C. Of 28 that gave an oxide, another nitride or nothing, it wrongly grew the conductor in 11 (4 with that crowding), and nothing in 14. With O₂ or O₃ as the only co-reactant, all 12 processes of Co, Cu, Ni and W really gave oxides, but it gave the metal in 7. It was off by a mean 122 K (23% of the absolute temperature; +89 K with its sign) in 11 lowest reported temperatures of growth, most of all on the nitrides, against 79 K for guessing their median. In 11 temperatures of decomposition, many only bounds and none on Cu or Ni, it was off by 264 K (51%; +264 K), or 135 K (26%; +84 K) with graphite, against 66 K. Those figures count as 650 °C the 2 that didn't grow below that, and the 7 that didn't decompose (1 with graphite)."], "members": [{"member": "Ti(C6H6)2", "note": "No temperature can be given in RPBE. Any metal from the precursor by itself grows at this compound face's rates, though it would soon cover the face, so such growth may be false. The precursor's carbon has no sink in the model's main runs, so any that stays shuts the face, and limits the growth by assumption. A lack of deposition by the precursor alone, or a window's upper end, is therefore no sign that it's stable. In the other limit, if its carbon can also become graphite with no barrier, which may be too easy, the precursor alone first goes on depositing at 400 °C in rev-vdW-DF2.", "rev-vdW-DF2": 673.0, "r²SCAN+rVV10": 698.0, "optB88-vdW": 648.0}, {"member": "Ti(CH3)2Cp2", "note": "No temperature can be given in RPBE. With shared crowding, none. The precursor's carbon has no sink in the model's main runs, so any that stays shuts the face, and limits the growth by assumption. A lack of deposition by the precursor alone, or a window's upper end, is therefore no sign that it's stable. In the other limit, if its carbon can also become graphite with no barrier, which may be too easy, the precursor alone first goes on depositing at 500 °C in rev-vdW-DF2.", "rev-vdW-DF2": 773.0, "r²SCAN+rVV10": 798.0, "optB88-vdW": 748.0}, {"member": "Ti(CH3)Cl3", "note": "No temperature can be given in RPBE. With shared crowding, 498 K. The precursor's carbon has no sink in the model's main runs, so any that stays shuts the face, and limits the growth by assumption. A lack of deposition by the precursor alone, or a window's upper end, is therefore no sign that it's stable. In optB88-vdW the equations couldn't be integrated at some temperatures up to 400 °C, which count as giving no growth. Near or below the simulated amounts of CHC*, DFT's layers rebuild the face or react, so their saturation is unsure, and a real face may go on reacting.", "rev-vdW-DF2": 473.0, "r²SCAN+rVV10": 523.0, "optB88-vdW": 473.0}, {"member": "Ti(CH3CH(CH3)O)4", "note": "No temperature can be given in RPBE. With shared crowding, 498 K. Any metal from the precursor by itself grows at this compound face's rates, though it would soon cover the face, so such growth may be false. The precursor's carbon has no sink in the model's main runs, so any that stays shuts the face, and limits the growth by assumption. A lack of deposition by the precursor alone, or a window's upper end, is therefore no sign that it's stable.", "rev-vdW-DF2": 473.0, "r²SCAN+rVV10": 523.0, "optB88-vdW": 498.0}, {"member": "Ti(N(CH3)2)2Cl2", "note": "No temperature can be given in RPBE. With shared crowding, 798 K. Any metal from the precursor by itself grows at this compound face's rates, though it would soon cover the face, so such growth may be false. The precursor's carbon has no sink in the model's main runs, so any that stays shuts the face, and limits the growth by assumption. A lack of deposition by the precursor alone, or a window's upper end, is therefore no sign that it's stable.", "rev-vdW-DF2": 448.0, "r²SCAN+rVV10": 548.0, "optB88-vdW": 523.0}, {"member": "Ti(N(CH3)2)3Cp", "note": "No temperature can be given in RPBE. With shared crowding, none. The precursor's carbon has no sink in the model's main runs, so any that stays shuts the face, and limits the growth by assumption. A lack of deposition by the precursor alone, or a window's upper end, is therefore no sign that it's stable. In the other limit, if its carbon can also become graphite with no barrier, which may be too easy, the precursor alone first goes on depositing at 575 °C in rev-vdW-DF2.", "rev-vdW-DF2": 848.0, "r²SCAN+rVV10": 923.0, "optB88-vdW": 848.0}, {"member": "Ti(N(CH3)2)4", "note": "No temperature can be given in RPBE. With shared crowding, none. The precursor's carbon has no sink in the model's main runs, so any that stays shuts the face, and limits the growth by assumption. A lack of deposition by the precursor alone, or a window's upper end, is therefore no sign that it's stable. In the other limit, if its carbon can also become graphite with no barrier, which may be too easy, the precursor alone first goes on depositing at 600 °C in rev-vdW-DF2.", "rev-vdW-DF2": 873.0, "r²SCAN+rVV10": 923.0, "optB88-vdW": 898.0}, {"member": "TiCpCl3", "note": "No temperature can be given in RPBE. The precursor's carbon has no sink in the model's main runs, so any that stays shuts the face, and limits the growth by assumption. A lack of deposition by the precursor alone, or a window's upper end, is therefore no sign that it's stable. In the other limit, if its carbon can also become graphite with no barrier, which may be too easy, the precursor alone first goes on depositing at 475 °C in rev-vdW-DF2.", "rev-vdW-DF2": 748.0, "r²SCAN+rVV10": 623.0, "optB88-vdW": 573.0}], "agreement": {"all methods": {"on_each_member's_sign": {"agree": 8, "disagree": 0}, "on_each_pair's_order": {"agree": 22, "disagree": 1, "too_close_to_tell": 5}}, "r²SCAN+rVV10 against rev-vdW-DF2": {"on_each_member's_sign": {"agree": 8, "disagree": 0}, "on_each_pair's_order": {"agree": 22, "disagree": 1, "too_close_to_tell": 5}, "mean_difference": 31.2, "mean_absolute_difference_as_percent_of_the_mean_size": 9.4, "mean_absolute_difference_in_changes_between_members_as_percent_of_their_mean_size": 32.6}, "optB88-vdW against rev-vdW-DF2": {"on_each_member's_sign": {"agree": 8, "disagree": 0}, "on_each_pair's_order": {"agree": 22, "disagree": 1, "too_close_to_tell": 5}, "mean_difference": -12.5, "mean_absolute_difference_as_percent_of_the_mean_size": 6.6, "mean_absolute_difference_in_changes_between_members_as_percent_of_their_mean_size": 36.9}}}, {"quantity": "the width of the film's window of self-limited growth up to 400 °C, in K (25 for each temperature in it)", "methods_and_checks": ["Our own mean-field simulations of thermal ALD on one face of the film, every 25 °C from 50 to 650 °C, with rate constants from plane-wave DFT: rev-vdW-DF2's structures and vibrations, and each functional's single points. The model has only the film's own surface and buries free carbon only where a quantity says so, so it can miss the decomposition that ends a real window. It assumes that by-products never return, so that an uphill cycle can run, that a dose of Si or B limits itself, and that just one layer of a compound film can react in a cycle, and mixes freely. It also assumes that H and a co-reactant's own species don't crowd the precursor's, though in DFT's layers they do. Many windows rest on that, so a note gives rev-vdW-DF2's value with shared crowding where it differs. Each cycle has its own list of steps, whose choice can change a carbon-bearing precursor's growth hundreds of times, and decide whether there is any. A full layer can jam, since a step's products need their whole size in it, which can give a false lack of growth. Growth counts as the film's where it's near its composition, the precursor doesn't go on depositing with its residues, and no one foreign solid stays favoured, with over one atom a nm² of its foreign elements on the face, through all the doses (in unlimited growth, the precursor's) of the last cycle, or of most of the last ones where they swing. One usually is after some dose, so a real film may be impure. Growth doesn't count as self-limited where a longer dose of the precursor, or of a co-reactant with Al or Zn, was found to raise the deposit steeply, to several layers. All four functionals put every checked deposition from a halide, a carbonyl or RuO4 too far uphill, by about half of its enthalpy's mean size, so a lack of growth, or etching, may be false even where they agree. This model missed our pass mark against published processes (70% of each outcome right, and temperatures within 50 K, better than guessing their median and 75% in order). So did an earlier version, whose cases guided its changes. It ran at its own doses, on flat faces, and is fitted to no case, but wasn't built blind to any. Growth counted, self-limited or not, at any temperature that the paper tried, unless one foreign solid stayed favoured. The figures are rev-vdW-DF2's. Its new cases are too few for a pass. Of 6 processes that grew the metal, it grew it in 3, but all of those are just old cases with one more dose. In 6 that grew an oxide or a nitride, it grew no metal, but nothing else either. For 7 precursors, its temperatures of decomposition were a mean 219 K from the published ones (42% of the absolute temperature; +162 K with its sign), or 120 K (23%; +40 K) if their carbon can become graphite, against 85 K for guessing their median. Many of the published ones are only upper bounds, and one is disputed. On the old cases, which are no test of the changes, it grew the metal in 19 of the 24 that did (RPBE in 4, and rev-vdW-DF2 in 2 if every adsorbate crowds every other), and wrongly in 3 of the 11 that didn't. It was off by 78 K (16%; +58 K) in 18 lowest reported temperatures of growth, against 47 K for guessing, and by 267 K (50%; +255 K) in 8 of decomposition, or 126 K (24%; +37 K) with graphite, against 86 K. Temperatures outside 50 to 650 °C count as those ends, and without graphite 9 of the 15 precursors didn't decompose below 650 °C. Most of the processes that grew the metal burn the ligands of Ru, Rh or Ir, and none confirms the model's growth from a chloride, or of a silicide or an aluminide. The model also missed our pass mark on published processes for Co, Cu, Ni, Pt, W and four nitrides, with no silicide or aluminide among them. They were listed beforehand, but the model was then changed after runs on closely related cycles, and a few weren't calculated. In rev-vdW-DF2 it grew the metal in 13 of 15 that did (7 if every adsorbate crowds every other, and 4 in RPBE), though two of those were only a Cu precursor's own decomposition. The count stayed at 13 until more of nitrogen's steps were added, which made it 14, but that came after these results had been seen, so the gain is no test. It grew the metal in just 2 of 12 more that had been set aside as poorer tests. It grew a conducting nitride in 2 of 10 that did, and only from 450 °C. Of 28 that gave an oxide, another nitride or nothing, it wrongly grew the conductor in 11 (4 with that crowding), and nothing in 14. With O₂ or O₃ as the only co-reactant, all 12 processes of Co, Cu, Ni and W really gave oxides, but it gave the metal in 7. It was off by a mean 122 K (23% of the absolute temperature; +89 K with its sign) in 11 lowest reported temperatures of growth, most of all on the nitrides, against 79 K for guessing their median. In 11 temperatures of decomposition, many only bounds and none on Cu or Ni, it was off by 264 K (51%; +264 K), or 135 K (26%; +84 K) with graphite, against 66 K. Those figures count as 650 °C the 2 that didn't grow below that, and the 7 that didn't decompose (1 with graphite)."], "members": [{"member": "Ti(C6H6)2", "note": "Any metal from the precursor by itself grows at this compound face's rates, though it would soon cover the face, so such growth may be false. The precursor's carbon has no sink in the model's main runs, so any that stays shuts the face, and limits the growth by assumption. A lack of deposition by the precursor alone, or a window's upper end, is therefore no sign that it's stable. In the other limit, if its carbon can also become graphite with no barrier, which may be too easy, the precursor alone first goes on depositing at 400 °C in rev-vdW-DF2.", "rev-vdW-DF2": 0.0, "r²SCAN+rVV10": 0.0, "optB88-vdW": 0.0, "RPBE": 0.0}, {"member": "Ti(CH3)2Cp2", "note": "The precursor's carbon has no sink in the model's main runs, so any that stays shuts the face, and limits the growth by assumption. A lack of deposition by the precursor alone, or a window's upper end, is therefore no sign that it's stable. In the other limit, if its carbon can also become graphite with no barrier, which may be too easy, the precursor alone first goes on depositing at 500 °C in rev-vdW-DF2.", "rev-vdW-DF2": 0.0, "r²SCAN+rVV10": 0.0, "optB88-vdW": 0.0, "RPBE": 0.0}, {"member": "Ti(CH3)Cl3", "note": "The precursor's carbon has no sink in the model's main runs, so any that stays shuts the face, and limits the growth by assumption. A lack of deposition by the precursor alone, or a window's upper end, is therefore no sign that it's stable. In optB88-vdW the equations couldn't be integrated at some temperatures up to 400 °C, which count as giving no growth. Near or below the simulated amounts of CHC*, DFT's layers rebuild the face or react, so their saturation is unsure, and a real face may go on reacting.", "rev-vdW-DF2": 0.0, "r²SCAN+rVV10": 0.0, "optB88-vdW": 0.0, "RPBE": 0.0}, {"member": "Ti(CH3CH(CH3)O)4", "note": "Any metal from the precursor by itself grows at this compound face's rates, though it would soon cover the face, so such growth may be false. The precursor's carbon has no sink in the model's main runs, so any that stays shuts the face, and limits the growth by assumption. A lack of deposition by the precursor alone, or a window's upper end, is therefore no sign that it's stable.", "rev-vdW-DF2": 0.0, "r²SCAN+rVV10": 0.0, "optB88-vdW": 0.0, "RPBE": 0.0}, {"member": "Ti(N(CH3)2)2Cl2", "note": "Any metal from the precursor by itself grows at this compound face's rates, though it would soon cover the face, so such growth may be false. The precursor's carbon has no sink in the model's main runs, so any that stays shuts the face, and limits the growth by assumption. A lack of deposition by the precursor alone, or a window's upper end, is therefore no sign that it's stable.", "rev-vdW-DF2": 0.0, "r²SCAN+rVV10": 0.0, "optB88-vdW": 0.0, "RPBE": 0.0}, {"member": "Ti(N(CH3)2)3Cp", "note": "The precursor's carbon has no sink in the model's main runs, so any that stays shuts the face, and limits the growth by assumption. A lack of deposition by the precursor alone, or a window's upper end, is therefore no sign that it's stable. In the other limit, if its carbon can also become graphite with no barrier, which may be too easy, the precursor alone first goes on depositing at 575 °C in rev-vdW-DF2.", "rev-vdW-DF2": 0.0, "r²SCAN+rVV10": 0.0, "optB88-vdW": 0.0, "RPBE": 0.0}, {"member": "Ti(N(CH3)2)4", "note": "The precursor's carbon has no sink in the model's main runs, so any that stays shuts the face, and limits the growth by assumption. A lack of deposition by the precursor alone, or a window's upper end, is therefore no sign that it's stable. In the other limit, if its carbon can also become graphite with no barrier, which may be too easy, the precursor alone first goes on depositing at 600 °C in rev-vdW-DF2.", "rev-vdW-DF2": 0.0, "r²SCAN+rVV10": 0.0, "optB88-vdW": 0.0, "RPBE": 0.0}, {"member": "TiBr4", "note": "With shared crowding, 75 K. ", "RPBE": 0.0}, {"member": "TiCl4", "note": "With shared crowding, 50 K. ", "RPBE": 0.0}, {"member": "TiCpCl3", "note": "The precursor's carbon has no sink in the model's main runs, so any that stays shuts the face, and limits the growth by assumption. A lack of deposition by the precursor alone, or a window's upper end, is therefore no sign that it's stable. In the other limit, if its carbon can also become graphite with no barrier, which may be too easy, the precursor alone first goes on depositing at 475 °C in rev-vdW-DF2.", "rev-vdW-DF2": 0.0, "r²SCAN+rVV10": 0.0, "optB88-vdW": 0.0, "RPBE": 0.0}, {"member": "TiF4", "note": "TiF3 leaves as fast as its vapour pressure in the model allows at 375 to 450 °C in r²SCAN+rVV10; 325 to 350 °C in optB88-vdW. That rate is an upper bound, and the pressure can be several powers of ten off, so any etching, onset or end of growth there is unsure. In rev-vdW-DF2 at 350 to 400 °C a dose converts or removes nearly all of the main solid in the one layer within reach, so with a deeper reach it might go on.", "RPBE": 0.0}, {"member": "TiI4", "RPBE": 0.0}]}]}